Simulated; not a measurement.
{"film": "amorphous In–Ga–Zn oxide (In:Ga:Zn = 2:1:1)", "defect": "one F in place of an O", "series": "F atoms in place of O in amorphous In–Ga–Zn oxide (In:Ga:Zn = 2:1:1), from site to site", "method": "Plane-wave PAW DFT in our DFT code, at the one k-point (¼, ¼, ¼) and at the film's own fixed lattice. r²SCAN found the structures, with the middle of a smooth cutoff at 330 eV in the searches and then at 540 eV. HSE06, DD-PBE0 and HISS are single points at those structures, at 510 eV. DD-PBE0 has 1/ε∞ = 0.267 of exact exchange, by the film's calculated ε∞, and HISS is a double range-separated hybrid. An even number of electrons was relaxed without spin, and then tested for a lower magnetic state in r²SCAN, but not in the hybrids. \"HSE06, relaxed\" is no single point, but has each structure converged again in HSE06. At each charge DFT relaxed starting structures about the site. Where a first round of those gave a form of the wanted sort, with an even number of electrons, a learned potential proposed more. The lowest form of that sort was taken, which needn't be the lowest in the cell. Where hops were searched, it then settled, step by step, into any lower minimum that it reaches with its charge kept, either over less than 0.2 eV or, if that minimum is no hop away, by a way no higher than its lowest hop. The film wasn't annealed about it. At +1 it's the ion F⁻ at the chosen O's site, or within 2.5 Å of it. At −1, r²SCAN searched for a form that traps two further electrons on metals, of which one lies within 4.2 Å of that site or of the ion. Where there is none, or the level (+1/−1) lies over the conduction edge, it's a shallow donor as far as this search shows, and any such trap is at most metastable. Its starts had the ion at or beside its site, so that form and level are for an ion that has had no time to diffuse away. Parting into a neutral vacancy and a distant ion is often lower, and is estimated apart, where both were calculated. That adds the vacancy's formation energy to that of the added ion that is its cell's lowest in r²SCAN, with no interaction or barrier. Charge 0 wasn't searched, since all three traps of one electron that we tested gave it to the band in a larger cell. A hop moves the defect by over 1.5 Å, or changes which anions are bonded to each other. It keeps its charge all the way, and in r²SCAN has a barrier back of at least 0.15 eV. Ways on which the charge leaves for a band weren't aimed at, and don't count. A move of under 2.5 Å counts only if the ion both loses a metal and gains one. Changing places with an O was hardly searched. A hop may only cross the void that it's in, and leaving that can take several times as much, so the lowest doesn't show how mobile it is. Its hops were aimed at places between the film's atoms. Most leave its own site vacant, though an O may move in. Those by way of a second vacancy, which may be far lower, weren't searched. A hop's barrier is r²SCAN's highest saddle over the start, with no zero-point energy or correction for images. Where it has several, those within 0.1 eV of that one were tested too, and some lower ones, as where its prefactor is large. Its rate adds the waiting time over any of them that lengthens the wait by a quarter or more in some method. An untested one may still be the slowest. A rate is along that one way, and counts no time in any minimum but the start. A hop's end may fall further. A single hop may be undone, so these aren't the activation energies of diffusion. Climbing-image nudged elastic bands (NEBs) ran towards the likeliest neighbouring minima. A saddle was sought at each hump, and any that converged was relaxed down both sides, until saddles, or NEBs with no hump, joined the two ends, or a few rounds had run. The lowest hops found are given, with each sort of end in turn. Rates are from harmonic transition-state theory with quantum modes and no thermal expansion, times Skodje and Truhlar's tunnelling factor for a parabolic barrier. A prefactor is one saddle's rate divided by exp(−barrier/kT), so it includes the zero-point energy, which the barrier leaves out. Every method's rate has r²SCAN's prefactor, in which any other mode within 15 cm⁻¹ of zero counts as 15. The modes are the whole cell's, at the lower cutoff. Structures and charges are r²SCAN's. A way that was still unjoined after a few rounds of NEBs was dropped, unless those put it under every joined hop, in which case more were run. In, Ga and Zn count as bonded to O, F or N within 2.65, 2.35 and 2.5 Å, and to Cl within 0.35 more. Two anions are bonded within 2.1 Å, or 2.3 with Cl. A metal's count of O leaves out an added O₂. Its bond to O is broken or made if it passes that length by 0.15 Å on both sides.", "film's_making": "The film is modelled by 8 cubic, periodic and stoichiometric cells of 171 atoms, with no surface and no hydrogen of their own. A learned potential cooled each from a melt, at 10 K/ps from 1,900 to 700 K, at no pressure. r²SCAN relaxed the cells to zero pressure, though a cube keeps a shear stress of about 1 GPa, and aged them: it put a vacancy (neutral, and +2) or a proton at each O, or a hydride beside each metal atom, relaxed, undid that and relaxed again, and kept any form that was over 0.04 eV lower with no O–O or metal–metal bond. A wider search can still find lower ones. A sputtered or ALD film isn't made so, and its structure may differ.", "known_errors": "At 14 sites of seven such defects in two compositions, r²SCAN's search was repeated with about twice the starts and paths. Two, of F and Cl in an O's place, found lower starts and hadn't ended. Of the others' 14 lowest barriers, eight stayed within 0.05 eV, and six fell, by 3 to 23%, so a lower hop is often missed. Converged again in cells four times as large, in r²SCAN at the lower cutoff, 13 barriers moved by 0.06 eV (root mean square; 4% of their mean), and one of them by about 20%. Another, which moves 26 atoms, didn't converge there. At the same structures, 94 r²SCAN barriers, none of them O₂'s, differed in VASP by 0.05 eV (root mean square; 4% of their mean), and the oxide ion's by 9%. Against the RPA at the same structures, 131 barriers of F, Cl, N₂ and the oxide ion differed by 8% in r²SCAN, 4% in HSE06, 5% in DD-PBE0 and 14% in HISS (root mean squares, over their mean of 1.3 eV). These defects' prefactors weren't tested, and nor was the harmonic approximation.", "lab_check": "We know of no measured barrier or rate that is surely this defect's, so these values are unchecked.", "cell": {"atoms": "In36 Ga18 Zn18 O99", "side_Å": 13.0, "film's_density_g/cm³": 6.1}, "site": "cell 3, site 146 (InGaZn), an O that was chosen at random, apart from its cell's others", "charges": [{"charge": "+1", "start": {"it_is": "a fluoride ion", "its_anions": [{"atom": "F", "its_metals_(and_how_many_O_each_has)": "Zn at 1.98 Å (4 O), In at 2.18 Å (5 O)", "Bader_charge_e": -0.8}]}, "search": "18 relaxations at neighbouring places, 17 NEBs and 13 saddles, some of which may be the same", "hops": [{"hop": "F moves to another place", "its_move_Å": 3.59, "its_metals": {"kept": "none", "lost": "InZn", "gained": "In2Zn"}, "from_its_site_at_the_start_and_the_end_Å": [0.2, 3.6], "an_O_ends_within_1_Å_of_where_it_was": false, "saddles_on_the_way": 1, "film's_change": {"furthest_move": "F by 3.59 Å", "move_over_0.5_Å": "1 F, 3 O, 2 Zn, 1 In and 1 Ga", "bonds_broken": "2 In–O and 1 Zn–O", "bonds_made": "3 In–O, 1 Ga–O and 1 Zn–O"}, "saddle": {"its_unstable_mode_moves_most": "F", "its_anions": [{"atom": "F", "its_metals_(and_how_many_O_each_has)": "Zn at 2.07 Å (4 O), In at 2.19 Å (5 O)", "Bader_charge_e": -0.82}], "atoms_within_3.5_Å_of_the_moving_F_xyz": "F 0.00 0.00 0.00; Zn -1.73 0.42 -1.06; In 1.97 -0.93 -0.21; Ga 0.93 2.14 -0.68; O -0.93 2.24 -0.31; O 0.62 -2.48 0.23; O 2.36 1.19 0.07; O -2.40 -1.27 0.05; Ga -1.17 -2.48 0.81; In -0.89 2.28 1.82; O 1.83 -0.73 -2.37; O 0.50 1.82 -2.50; O 2.29 -1.27 1.93; O -1.70 -0.14 -2.97", "imaginary_wavenumber_cm⁻¹": 60}, "end": {"it_is": "a fluoride ion", "its_anions": [{"atom": "F", "its_metals_(and_how_many_O_each_has)": "Zn at 2.00 Å (4 O), In at 2.21 Å (5 O), In at 2.28 Å (5 O)", "Bader_charge_e": -0.81}]}, "end_over_the_start_eV": {"r²SCAN": 1.75, "HSE06": 1.84, "DD-PBE0": 1.85, "HISS": 2.0, "HSE06, relaxed": 1.85}, "barrier_eV": {"r²SCAN": 1.98, "HSE06": 2.05, "DD-PBE0": 2.06, "HISS": 2.24, "HSE06, relaxed": 2.06}, "barrier's_range_across_methods": {"eV": 0.27, "percent_of_their_mean": 13}, "zero-point_change_eV": -0.01, "rates": {"100 °C": {"prefactor_THz": 1.4, "log10_of_the_rate_per_second": {"r²SCAN": -14.6, "HSE06": -15.5, "DD-PBE0": -15.7, "HISS": -18.1, "HSE06, relaxed": -15.7}, "range_in_decades": 3.6}, "250 °C": {"prefactor_THz": 1.4, "log10_of_the_rate_per_second": {"r²SCAN": -6.9, "HSE06": -7.6, "DD-PBE0": -7.8, "HISS": -9.5, "HSE06, relaxed": -7.7}, "range_in_decades": 2.6}, "400 °C": {"prefactor_THz": 1.3, "log10_of_the_rate_per_second": {"r²SCAN": -2.7, "HSE06": -3.2, "DD-PBE0": -3.3, "HISS": -4.7, "HSE06, relaxed": -3.3}, "range_in_decades": 2.0}}}], "barriers_of_the_other_hops_that_were_found,_in_r²SCAN_at_the_lower_cutoff_eV": [2.23, 2.27, 2.41, 2.73]}], "note_on_the_runs": "A run of rough relaxations has up to four, with the time of all and the steps of the longest.", "run_times": ["rough r²SCAN relaxations of a search, in our DFT code, 5 runs (171 atoms): 552 to 1,691 s each on 4 vCPUs (AMD EPYC, AMD EPYC 9755, Intel Xeon).", "rough r²SCAN bands, with their saddles and descents, in our DFT code, 17 runs (171 atoms): 274 to 4,555 s each on 4 vCPUs (AMD EPYC, AMD EPYC 9755, Intel Xeon).", "r²SCAN saddle search and single point, in our DFT code (171 atoms): 465 s on 8 vCPUs (AMD EPYC 9755).", "single points in HSE06, DD-PBE0, HISS, with the search for lower states, in our DFT code, 2 runs (171 atoms): 40 to 45 s each on one H100.", "HSE06 saddle search and single point, in our DFT code (171 atoms): 50 s on one H100.", "r²SCAN relaxation and single point, in our DFT code (171 atoms): 317 s on 8 vCPUs (AMD EPYC).", "HSE06 relaxation and single point, in our DFT code (171 atoms): 27 s on one H100.", "the whole cell's rough r²SCAN force constants, by finite differences, in our DFT code, 2 runs (171 atoms): 242 to 252 s each on one H100."]}